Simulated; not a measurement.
{"formula": "Ti6SiBi2", "space_group": "P-62m", "property": "magnetic ground state among collinear orders", "method": {"name": "r²SCAN", "program": "dft", "known_error": "On metals with no moment on V to Ni or in an f shell in our tests, it told rightly whether a magnet has a net moment or is an antiferromagnet in 4 of 7, gave moments to 7 of 18 that have no magnetic order, and made weak magnets' moments several times too large. Its competing phases and elements may have used one too. Put on one zero, their energies agreed within 0.13 meV per atom in nine of ten, but about one magnetic run in fifty ended in another state."}, "notes": ["The moments are spins alone, and a site's is that within a sphere whose radius is about 0.4 of its atom's shortest bond.", "A label such as Ti1 counts that element's sites, in the structure's order.", "The values with spin–orbit coupling rest on a further run, with no atom moved and the spins started along c. All the others leave it out."], "caution": "Some of these results are doubtful; see the notes after them.", "structure": {"cell": {"a": 7.178, "c": 3.757}, "sites": [["Ti", "3f", 0.3739, 0, 0], ["Ti", "3g", 0.7695, 0, 0.5], ["Si", "1a", 0, 0, 0], ["Bi", "2d", "1/3", "2/3", 0.5]], "relaxed_in": "r²SCAN", "starting_structure": "a guess, made by putting other elements into another crystal's structure, and relaxing or resizing it with learned potentials"}, "values": {"magnetic_order": "antiferromagnetic", "kind_of_order_is_decided_in_this_method": false, "net_moment_μB_per_formula_unit": 0.0, "site_moments_μB": {"Ti1": [0.19, -0.19, 0.11, -0.11]}, "with_spin_orbit": {"sizes_of_spin_moments_μB": {"Ti": {"from": 0.0, "to": 0.21}}}, "without_it_on_the_same_k_points": {"sizes_of_spin_moments_μB": {"Ti": {"from": 0.0, "to": 0.17}}}, "list_of_orders": [{"order": "the ground state's order (spins opposed in all of the Ti1–Ti1 pairs at 3.76 Å)", "energy_meV_per_magnetic_atom": -0.9}, {"order": "no moments", "energy_meV_per_magnetic_atom": 0}]}, "ground_state": {"method": "r²SCAN", "program": "dft", "energy_above_hull_meV_per_atom": 0}, "notes_on_the_results": {"notes": ["By their coarse meshes of k-points, the list's energies can be several meV off.", "The magnetic order is undecided, since the lowest states are too close to rank with confidence. The values are for one of them. Spins are opposed in all of the Ti1–Ti1 pairs at 3.76 Å and in 2/3 at 3.92 Å. Only some starts reach its moments, and DFT often gives such a metal moments that the real one lacks, so this one's may not be real.", "This is the lowest state found from eight collinear starts. The list's distances and energies, per magnetic atom, are from rougher runs with fewer k-points, on the structure relaxed from parallel spins. With the full k-points, and relaxed only where that promised a gain, this state lies 0.9 meV per magnetic atom below the state without moments. Relaxing this order promised next to no gain, so its structure is the one to which the parallel start relaxed. The atoms that count as magnetic here are half of the Ti."]}}